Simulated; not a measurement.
{"subject": "A substitution in water: the Si–O bond of SiH₃–OH, attacked in water by H₃O⁺ (hydrolysis), with 3 further water molecules", "context": "The molecule can be a dissolved product of etching. The etchant is met in acid baths. Clusters and etchants are crossed systematically, so this needn't be a workable etch, and one step's rate isn't a film's etch rate.", "cluster_smiles": "[SiH3:1][OH:2]", "etchant_smiles": "[OH3+:3]", "numbered_atoms": "1 is the centre, 2 leaves it, and 3 or an atom like it attacks. Protons on N, O, S and halogens are free to move, so the names are of the starting forms.", "total_charge": 1, "method": {"search": "A learned potential (OrbMol-v2), with a correction for the solvent that we fitted to DFT, searched at random for the complexes, intermediates and saddles, with protons passing directly or by way of the other molecules. It kept only paths on which the named etchant breaks the named bond, though a water may bind the centre too, and which leave the cluster's other bonds whole. So an attack by another of the molecules, on another bond or on a capping group may be faster. Most of that search ran on a quicker network that we taught to copy the potential, which then refined the lowest. All structures are closed shells, so no path by way of radicals, or of the solid's own electrons and holes, was searched.", "structures_and_vibrations": "B3LYP-D4 in PySCF, in a C-PCM continuum of water with SMD's radii (but at least 2 Å for metals), then converged the lowest candidates, followed each saddle downhill to both its ends by relaxations in short steps, and gave the vibrations, by differences of its forces. Its basis is def2-SVP on H to F, and def2-TZVP on heavier atoms without the main groups' f functions, with diffuse functions on N, chalcogens and halogens. Every structure, vibration and energy here is from DFT or beyond. ", "energies": "Final energies are single points by PySCF, in the def2-TZVPD basis with density fitting, in SMD's continuum of water at 25 °C, with SMD18's radii for Br and I and at least 2 Å for each metal. Elements past Kr have def2's scalar-relativistic core potentials, and there is no other relativity, no spin–orbit coupling and no counterpoise correction. The second continuum is C-PCM, with 1.2 times the van der Waals radii (1.32 Å for H, and at least 2.4 Å for metals) and no surface tensions. The values in a vacuum are on the same structures. There most ions with two or more negative charges don't bind their last electrons, which only the basis holds in. CCSD(T) is a composite estimate of its basis limit in a vacuum, with ωB97M-V's solvation energy added: Hartree–Fock in quadruple zeta, MP2's correlation extrapolated from triple and quadruple zeta (both by PySCF), and Psi4's DLPNO-CCSD(T) less its local MP2 in triple zeta, with its normal cut-offs, but for a tight one on pairs and looser ones on triples. The bases are jun-cc-pV(n+d)Z for H, B to F and Al to Cl, cc-pwCVnZ for the d block, and aug-cc-pwCVnZ less its highest diffuse shell for the heavier p block, with core potentials from Cu on. The d block's outer cores and the heavier p block's d shells are correlated, and other cores are frozen. On 14 small reactions of ours, the local approximation was 0.014 eV (0.6% of their mean size) from canonical CCSD(T) on average, and at most 0.04 eV (3%), and bound every complex a little too weakly.", "charges_and_bond_orders": "Charges, Wiberg's bond orders (both in intrinsic atomic orbitals) and frontier levels are ωB97M-V's in SMD. Atoms are numbered by their lines in that point's own structure, and angles are in degrees.", "free_energies": "A free energy adds to each method's energy the zero-point and thermal terms of a rigid rotor and harmonic oscillator, with Grimme's free-rotor entropy for soft modes, at 1 mol/L. Each state is the lowest arrangement that was found for it, with no symmetry number or entropy of conformers, so values are for one bond. Changes of conformer and of hydrogen bonds, the moves of protons away from an intermediate's centre or within the reactants' and products' complexes, and a metal's uptake of water are all taken to be fast.", "barriers_and_rates": "The barrier is the largest rise in free energy along the path, from the separate reactants, their complex, or any intermediate that is reached before that rise's top. B3LYP-D4, with estimated thermal terms, judges which minima off the path are so reached. But where such a minimum seemed deep enough to raise the barrier, and its way in lay within about 30 kJ/mol of that top, ωB97M-V at 25 °C settles it for all methods. Every method's barrier is along the path that is lowest by ωB97M-V, which needn't be its own lowest. Rates are Eyring's, with no tunnelling or recrossing. The continuum is that of pure water at 25 °C at every temperature, which is a rough stand-in for a hot or concentrated bath, and its own entropy is counted in the energy. Bringing molecules together costs a gas's entropy here, so a barrier from the separate reactants probably grows too fast with temperature, by roughly 15 kJ/mol in 100 K, and these rates give no reliable activation energy."}, "known_errors": "These calculations missed their check against measurements, in every method. On 31 measured rates of molecules in water, ωB97M-V's barriers are 13 kJ/mol (17%) off on average, which is over a hundredfold in rate. It orders 49 of 53 clearly different pairs of molecules' rates rightly, but its differences are about as far off as the measured ones are large. Against 19 etch rates of Si, Ge and their compounds, each taken as one site's barrier, it's 27 kJ/mol (30%) off, and orders only 16 of 21 clear pairs rightly, so it doesn't predict selectivities. Its 22 activation energies are 30 kJ/mol (51%) too low on average. No molecule tested an oxidation, fluoride's attack on Si, or any bond of Si or Ge but Si–O, and nothing tested HfO₂, ZrO₂, a low-k film or any III–V compound but AlN. For Si–O bonds, ωB97M-V's barriers are 13 kJ/mol (19%) too high on average for four methylsiloxanes with H₃O⁺ and OH⁻, but 30 (30%) too low against six etch rates of silica. H₃O⁺ has to stay beside the bond, and one of its own few waters attacks, so its barrier is probably higher than in a bath. Water's own path also runs in such a bath, so a barrier above water's doesn't mean that this etchant slows the step. In our own tests, three new searches in place of the one, with an earlier and less thorough way of following them up, moved 102 barriers by 4 kJ/mol (6%) on average, 13 of them by over 10, and by at most 26. Converging and vibrating the structures again in a triple-zeta basis on every atom moved 21 smaller cases' barriers by 1.2 kJ/mol (1.4%) on average, and by at most 4. The forces leave out the grid's response. Adding it, on a finer grid, moved 34 structures' free energies by 0.3 kJ/mol on average (0.4% of a typical barrier), and by at most 3.", "separate_reactants": {"about": "The zero of every level is the cluster alone at 1 mol/L, and the etchant together with its waters at 1 mol/L, each in the continuum.", "cluster": {"centre": "Si2", "centre's_charge": 1.05, "centre's_neighbours": [{"atoms": "Si2–O1", "group": "OH, which leaves", "length_ang": 1.662, "bond_order": 0.75, "charge": -0.92, "hydrogen_bonds_accepted": 0}, {"atoms": "Si2–H4", "group": "H", "length_ang": 1.485, "bond_order": 0.91, "charge": -0.19, "angle_from_the_leaving_atom": 111}, {"atoms": "Si2–H5", "group": "H", "length_ang": 1.485, "bond_order": 0.91, "charge": -0.19, "angle_from_the_leaving_atom": 111}, {"atoms": "Si2–H6", "group": "H", "length_ang": 1.479, "bond_order": 0.93, "charge": -0.17, "angle_from_the_leaving_atom": 105}], "highest_filled_eV": -11.033, "lowest_empty_eV": 0.998}, "etchant_with_its_waters": {"molecules": "H₃O⁺ + 3 H₂O", "highest_filled_eV": -12.24, "imaginary_modes_counted_as_real_per_cm": ["30i"]}}, "mechanism": "associative: the centre takes a new group, and the bond breaks afterwards", "lowest_path_found": [{"point": "the reactants' complex", "molecules": "SiH₄O + H₃O⁺ + 3 H₂O", "energy_without_thermal_terms_by_ωB97M-V_kJ_per_mol": -24.4, "centre": "Si1", "centre's_charge": 1.04, "centre's_neighbours": [{"atoms": "Si1–O2", "group": "OH, which leaves", "length_ang": 1.663, "bond_order": 0.73, "charge": -0.88, "hydrogen_bonds_accepted": 1}, {"atoms": "Si1–H7", "group": "H", "length_ang": 1.483, "bond_order": 0.91, "charge": -0.18, "angle_from_the_leaving_atom": 110}, {"atoms": "Si1–H8", "group": "H", "length_ang": 1.483, "bond_order": 0.91, "charge": -0.18, "angle_from_the_leaving_atom": 111}, {"atoms": "Si1–H9", "group": "H", "length_ang": 1.479, "bond_order": 0.94, "charge": -0.17, "angle_from_the_leaving_atom": 106}]}, {"point": "saddle 1", "what": "Between the two ends of its descents, Si1–O4 forms and H19 moves from O6 to O2.", "unstable_mode_per_cm": "460i", "that_mode_mostly_changes": ["O6–H19", "O2–H19"], "free_energy_at_25_C_kJ_per_mol": {"ωB97M-V": 38.6, "PBE0-D3(BJ)": 36.5, "r²SCAN-D4": 36.7, "LC-ωPBE-D3(BJ)": 37.8, "CCSD(T)": 42.1, "ωB97M-V in C-PCM": 36.4}, "energy_without_thermal_terms_by_ωB97M-V_kJ_per_mol": 2.4, "note": "By ωB97M-V, with the thermal terms, it lies under a neighbouring minimum, and so is no barrier from that side.", "centre": "Si1", "centre's_charge": 1.01, "centre's_neighbours": [{"atoms": "Si1–O2", "group": "OH₂, which leaves", "length_ang": 1.725, "bond_order": 0.6, "charge": -0.79, "hydrogen_bonds_accepted": 0}, {"atoms": "Si1–O4", "group": "OH₂", "length_ang": 2.539, "bond_order": 0.14, "charge": -0.75, "hydrogen_bonds_accepted": 0, "angle_from_the_leaving_atom": 179}, {"atoms": "Si1–H7", "group": "H", "length_ang": 1.474, "bond_order": 0.92, "charge": -0.17, "angle_from_the_leaving_atom": 104}, {"atoms": "Si1–H8", "group": "H", "length_ang": 1.474, "bond_order": 0.92, "charge": -0.17, "angle_from_the_leaving_atom": 104}, {"atoms": "Si1–H9", "group": "H", "length_ang": 1.472, "bond_order": 0.94, "charge": -0.16, "angle_from_the_leaving_atom": 100}], "other_changing_bonds": [{"atoms": "O2–H19", "length_ang": 1.182, "bond_order": 0.44}, {"atoms": "O6–H19", "length_ang": 1.228, "bond_order": 0.4}], "other_imaginary_modes_counted_as_real_per_cm": ["11i"]}, {"point": "intermediate 1", "what": "an adduct", "molecules": "SiH₇O₂⁺ + 3 H₂O", "free_energy_at_25_C_kJ_per_mol": {"ωB97M-V": 46.5, "PBE0-D3(BJ)": 46.6, "r²SCAN-D4": 47.8, "LC-ωPBE-D3(BJ)": 49.0, "CCSD(T)": 48.4, "ωB97M-V in C-PCM": 41.0}, "energy_without_thermal_terms_by_ωB97M-V_kJ_per_mol": -11.6, "centre": "Si1", "centre's_charge": 1.0, "centre's_neighbours": [{"atoms": "Si1–O2", "group": "OH₂, which leaves", "length_ang": 2.222, "bond_order": 0.24, "charge": -0.71, "hydrogen_bonds_accepted": 0}, {"atoms": "Si1–O6", "group": "OH₂", "length_ang": 1.796, "bond_order": 0.51, "charge": -0.73, "hydrogen_bonds_accepted": 0, "angle_from_the_leaving_atom": 175}, {"atoms": "Si1–H7", "group": "H", "length_ang": 1.47, "bond_order": 0.93, "charge": -0.16, "angle_from_the_leaving_atom": 81}, {"atoms": "Si1–H8", "group": "H", "length_ang": 1.473, "bond_order": 0.92, "charge": -0.17, "angle_from_the_leaving_atom": 85}, {"atoms": "Si1–H9", "group": "H", "length_ang": 1.47, "bond_order": 0.93, "charge": -0.16, "angle_from_the_leaving_atom": 82}]}, {"point": "saddle 2", "what": "Between the two ends of its descents, Si1–O2 breaks and H14 moves from O4 to O3.", "unstable_mode_per_cm": "469i", "that_mode_mostly_changes": ["O3–H14", "O4–H14"], "free_energy_at_25_C_kJ_per_mol": {"ωB97M-V": 44.8, "PBE0-D3(BJ)": 42.5, "r²SCAN-D4": 41.8, "LC-ωPBE-D3(BJ)": 45.9, "CCSD(T)": 48.0, "ωB97M-V in C-PCM": 41.3}, "energy_without_thermal_terms_by_ωB97M-V_kJ_per_mol": -2.2, "note": "By ωB97M-V, with the thermal terms, it lies under a neighbouring minimum, and so is no barrier from that side.", "centre": "Si1", "centre's_charge": 1.01, "centre's_neighbours": [{"atoms": "Si1–O2", "group": "OH₂, which leaves", "length_ang": 2.478, "bond_order": 0.16, "charge": -0.74, "hydrogen_bonds_accepted": 0}, {"atoms": "Si1–O4", "group": "OH₂", "length_ang": 1.736, "bond_order": 0.58, "charge": -0.78, "hydrogen_bonds_accepted": 0, "angle_from_the_leaving_atom": 176}, {"atoms": "Si1–H7", "group": "H", "length_ang": 1.471, "bond_order": 0.94, "charge": -0.16, "angle_from_the_leaving_atom": 77}, {"atoms": "Si1–H8", "group": "H", "length_ang": 1.473, "bond_order": 0.93, "charge": -0.17, "angle_from_the_leaving_atom": 80}, {"atoms": "Si1–H9", "group": "H", "length_ang": 1.474, "bond_order": 0.92, "charge": -0.17, "angle_from_the_leaving_atom": 77}], "other_changing_bonds": [{"atoms": "O3–H14", "length_ang": 1.241, "bond_order": 0.39}, {"atoms": "O4–H14", "length_ang": 1.174, "bond_order": 0.45}]}, {"point": "the products' complex", "molecules": "SiH₄O + H₃O⁺ + 3 H₂O", "energy_without_thermal_terms_by_ωB97M-V_kJ_per_mol": -24.8, "centre": "Si1", "centre's_charge": 1.04, "centre's_neighbours": [{"atoms": "Si1–O2", "group": "OH₂, which leaves", "length_ang": 5.335, "bond_order": 0, "charge": -0.74, "hydrogen_bonds_accepted": 1}, {"atoms": "Si1–O5", "group": "OH", "length_ang": 1.663, "bond_order": 0.73, "charge": -0.88, "hydrogen_bonds_accepted": 1}, {"atoms": "Si1–H7", "group": "H", "length_ang": 1.483, "bond_order": 0.91, "charge": -0.18}, {"atoms": "Si1–H8", "group": "H", "length_ang": 1.479, "bond_order": 0.94, "charge": -0.17}, {"atoms": "Si1–H9", "group": "H", "length_ang": 1.483, "bond_order": 0.91, "charge": -0.18}]}], "barrier": {"range_over_the_methods_kJ_per_mol": 7.7, "that_range_as_percent_of_ωB97M-V's_barrier": 17, "by_ωB97M-V_it_runs": "from the separate reactants to intermediate 1", "its_parts_by_ωB97M-V_kJ_per_mol": {"energy_in_a_vacuum": -53.6, "the_continuum": 42.1, "zero_point_energy": 12.8, "thermal_enthalpy": -0.8, "minus_T_times_entropy": 46.0}, "the_same_rise_by_the_structures'_B3LYP-D4_kJ_per_mol": 48.3}, "rates": [{"celsius": 25, "barrier_by_ωB97M-V_kJ_per_mol": 46.5, "log10_of_the_rate_per_second_with_1_mol_per_L_of_etchant": {"ωB97M-V": 4.7, "PBE0-D3(BJ)": 4.6, "r²SCAN-D4": 4.4, "LC-ωPBE-D3(BJ)": 4.2, "CCSD(T)": 4.3, "ωB97M-V in C-PCM": 5.6}, "log10_of_the_dilute_rate_constant_from_the_separate_reactants_by_ωB97M-V_L_per_mol_s": 4.7}, {"celsius": 80, "barrier_by_ωB97M-V_kJ_per_mol": 54.7, "log10_of_the_rate_per_second_with_1_mol_per_L_of_etchant": {"ωB97M-V": 4.8, "PBE0-D3(BJ)": 4.8, "r²SCAN-D4": 4.6, "LC-ωPBE-D3(BJ)": 4.4, "CCSD(T)": 4.5, "ωB97M-V in C-PCM": 5.5}}, {"celsius": 160, "barrier_by_ωB97M-V_kJ_per_mol": 66.4, "log10_of_the_rate_per_second_with_1_mol_per_L_of_etchant": {"ωB97M-V": 4.9, "PBE0-D3(BJ)": 4.9, "r²SCAN-D4": 4.8, "LC-ωPBE-D3(BJ)": 4.6, "CCSD(T)": 4.7, "ωB97M-V in C-PCM": 5.5}}], "starts_in_the_search": 10191, "series": ["Si–OH, with H or SiH₃ on the centre, in which what changes is the number of SiH₃ groups on the centre", "Si–OH, with H or GeH₃ on the centre, in which what changes is the number of GeH₃ groups on the centre", "SiH₃–OH with each etchant"], "structures_ang": {"the separate cluster": ["O 1.187 0.352 0.331", "Si -0.380 0.057 -0.139", "H 1.720 -0.392 0.653", "H -0.431 -0.914 -1.261", "H -1.188 -0.471 0.990", "H -0.908 1.368 -0.574"], "the reactants' complex": ["Si 1.153 2.537 0.722", "O 0.421 1.158 0.148", "O 0.922 -1.368 0.016", "O -0.787 -1.691 -1.849", "O -1.513 0.990 -1.711", "O 0.233 -2.614 2.169", "H 0.173 3.380 1.450", "H 1.737 3.322 -0.393", "H 2.217 2.076 1.639", "H -0.311 1.207 -0.525", "H 0.814 -0.368 0.159", "H -2.411 1.210 -1.412", "H 0.649 -1.846 0.877", "H -1.380 1.513 -2.519", "H 0.234 -1.596 -0.721", "H -1.530 -2.275 -1.628", "H -1.164 -0.780 -1.879", "H 0.978 -2.730 2.781", "H -0.436 -2.126 2.678"], "saddle 1": ["Si -0.502 0.238 1.145", "O 0.840 -0.389 0.261", "O 3.143 -0.739 1.424", "O -2.499 1.168 2.406", "O -1.305 0.319 -3.034", "O 0.864 -0.848 -2.104", "H -0.782 -0.794 2.159", "H -0.006 1.513 1.691", "H -1.490 0.348 0.058", "H 1.743 -0.532 0.696", "H 3.831 -0.155 1.065", "H 3.493 -1.637 1.307", "H -1.808 0.615 -2.257", "H -2.795 2.022 2.052", "H -3.278 0.593 2.327", "H -1.125 1.130 -3.536", "H 0.779 -1.804 -2.262", "H 0.046 -0.414 -2.505", "H 0.852 -0.632 -0.895"], "intermediate 1": ["Si -1.009 0.315 -1.712", "O -1.613 0.613 -3.830", "O 0.709 1.640 1.488", "O 0.354 -2.050 1.008", "O 1.888 -0.532 2.741", "O -0.678 0.068 0.035", "H -1.794 -0.915 -1.891", "H 0.368 0.325 -2.235", "H -1.683 1.613 -1.563", "H -1.308 1.440 -4.241", "H -0.177 0.779 0.588", "H 1.175 0.959 2.031", "H 0.199 2.174 2.119", "H 0.928 -1.633 1.696", "H -0.267 -2.616 1.493", "H 1.724 -0.640 3.692", "H 2.851 -0.611 2.643", "H -1.341 -0.090 -4.445", "H -0.327 -0.839 0.382"], "saddle 2": ["Si -1.733 -0.064 -0.482", "O -4.065 -0.671 -1.057", "O 1.865 -0.081 -1.566", "O -0.070 0.341 -0.191", "O 3.466 -0.027 0.511", "O 1.194 0.400 2.129", "H -1.728 -0.029 -1.952", "H -2.446 1.027 0.203", "H -1.889 -1.390 0.143", "H -4.636 -0.792 -0.280", "H 2.585 -0.082 -0.855", "H -4.514 0.010 -1.582", "H 2.055 0.669 -2.155", "H 0.832 0.144 -0.916", "H 0.309 0.386 0.738", "H 2.765 0.086 1.191", "H 3.901 -0.867 0.726", "H 0.949 -0.291 2.767", "H 1.161 1.233 2.628"], "the products' complex": ["Si -1.018 0.739 2.652", "O 1.675 0.058 -1.903", "O -0.766 0.504 -1.315", "O -2.315 -1.410 -2.086", "O -0.281 0.348 1.212", "O 2.324 -0.160 0.793", "H -0.914 -0.387 3.611", "H -2.434 1.003 2.319", "H -0.394 1.946 3.249", "H 2.049 -0.006 -0.992", "H 2.133 0.803 -2.322", "H -0.701 0.461 -0.302", "H 0.201 0.340 -1.642", "H -2.601 -1.303 -3.008", "H -1.887 -2.281 -2.056", "H 0.694 0.151 1.170", "H -1.358 -0.266 -1.633", "H 2.649 -1.026 1.088", "H 2.946 0.485 1.168"]}, "run_times": ["search by a learned potential (OrbMol-v2) plus a model of solvation, 2 runs (13 to 19 atoms): 310 to 1,131 s each on 16 vCPUs (AMD EPYC).", "convergence of saddles, with the descents to their ends, by B3LYP-D4 in C-PCM water, in PySCF, 6 runs (19 atoms): 174 to 748 s each on 4 vCPUs (AMD EPYC, Intel Xeon).", "relaxation of the lowest candidates by B3LYP-D4 in C-PCM water, in PySCF, 7 runs (3 to 19 atoms): 17 to 384 s each on 4 vCPUs (AMD EPYC).", "vibrations by B3LYP-D4 in C-PCM water, in PySCF, 5 runs (19 atoms): 163 to 266 s each on 16 vCPUs (AMD EPYC, Intel Xeon).", "def2-TZVPD single points in PySCF, in four functionals in SMD water, and in ωB97M-V also in C-PCM and a vacuum, 13 runs (3 to 19 atoms): 18 to 295 s each on 4 vCPUs (AMD EPYC, Intel Xeon).", "search by a learned potential (OrbMol-v2) plus a model of solvation, 2 runs (3 to 6 atoms): 10 to 18 s each on 4 vCPUs (AMD EPYC).", "vibrations by B3LYP-D4 in C-PCM water, in PySCF, 3 runs (3 to 13 atoms): 7 to 149 s each on 4 vCPUs (AMD EPYC, Intel Xeon)."]}